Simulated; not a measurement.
{"property": "cleavage with guests", "host": "Cu", "host_structure": "fcc", "plane": "(1 0 0)", "guest": "Os on Cu sites", "coverage": "3.92 per nm², which is 1 in 4 of the plane's own cells", "series": ["The cleavage of fcc Cu on (1 0 0), with guests on Cu sites, 1 in 4 cells", "The cleavage of fcc Cu on (1 0 0), with Os on Cu sites"], "definition": "The guests lie in an ordered sheet at the cut. The work of separation is the energy to part the crystal at a cut, per unit area, and so is the sum of the two new faces' energies. The rigid one moves the two sides apart with no atom relaxed, and the traction is its slope with the opening. The relaxed work's change for each guest is the guest's energy on the new face less that in the crystal, which is the segregation energy in Rice and Wang's theory of embrittlement. A negative one weakens the crystal. The number of guests is fixed, as in a fast fracture, and every cell is neutral. The relaxed work takes them from their lowest form in the crystal to their lowest on a face, and the rigid one parts the crystal as it has relaxed around them. The rigid values are those of one cut. The cut one layer further along, or one that leaves the guests on the other half, can be weaker. Other defects of the same atoms in the crystal, such as an interstitial guest beside a vacancy, weren't searched, and may be lower. The z axis is the plane's normal, so a slab's upper face is (1 0 0).", "method": "r²SCAN in VASP 6.6.1 (a patched build), on 32 sites that are 14.3 Å thick, in a cell of 5.05 × 5.05 Å, with about 12.5 Å of vacuum once they're apart. The learned potential PET-MAD ranked the plane's cuts, of which r²SCAN's lowest was taken, and searched the clean faces for a reconstruction in this cell. It then relaxed the guest from the faces' outermost Cu sites, and from each sort of Cu site in the crystal, in 22 relaxations. r²SCAN relaxed the lowest forms, and every value and structure here is DFT's. In the crystal the plane's lattice and the cell's lean were held, and its height relaxed on the coarser mesh, so the traction at no opening isn't quite zero. Moments were tried with the guest in the crystal and on a face. Proposed forms in which a layer peels off, or a whole dense plane of a clean face slides onto other sites, were left out, since in a metastable crystal they begin another phase. The slab's middle, with 8 of its atoms, was held as in the crystal. The rest was relaxed on 36 k-points, and the energy is on 121 k-points, with Methfessel–Paxton smearing of 0.3 eV and, where its faces differ, a dipole correction. A relaxation had that only if the slab has a gap and its two vacuum levels differ by over 1 eV. The closed cell has the same points in the plane, and its cut was opened by lengthening its third vector, with fewer points along that as it opens, which can move the curve's tail by up to 3% of the work. All values are from plane waves to 600 eV and the PAW datasets Cu_GW and Os_sv_GW. Stresses were corrected for the basis's Pulay stress. The clean cells were run without spin. PBEsol, RPBE and r²SCAN+rVV10 repeated the key energies, and the traction at r²SCAN's peak, as single points on its structures, strained to their own lattices, but for r²SCAN+rVV10, which is on r²SCAN's. The other functionals had the starting moments of r²SCAN's magnetic states, and tried no others. Bader's charges are from critic2. Neighbours are listed out to 3.08 Å, or to 1.22 times the nearest one's distance if that is more, and gaps are those on the k-mesh. There is no spin–orbit coupling, zero-point motion or temperature.", "known_errors": "On the cases calculated so far, the main method missed its check against published measurements, most of them taken from abstracts or at second hand: against solutes' measured enthalpies of segregation to elements' surfaces, the sign was right in 63 of 69. The size was off by 85% (0.33 eV) at the median of 30, and typically 1.7 times the measured one, and the order was right in 87% of the pairs whose measurements differ by over 30%. In a few tests, a finer k-mesh, a thicker slab or single points in a second code, our DFT code, moved a guest's change in the relaxed work by about 0.01 eV, or under 1% of its cell's work. A harder search of 9 random cases moved none by over 0.01 eV. Those forms are included, but a face, or a guest on a site, may have a lower one too. The changes in the rigid work and the traction depend far more on the guest's form, and on how it lies to the cut: with N in AlN, two equally low forms give the first as 0.0 and −1.0 eV. ", "doubts": ["Some of these results are doubtful; see the notes after them."], "change_in_the_relaxed_work_eV_per_guest": {"r2SCAN": 0.84, "PBEsol": 0.95, "RPBE": 0.96, "r2SCAN+rVV10": 0.86}, "agreement_on_that_change": "The methods agree on the sign. They span 0.12 eV, or 13% of their mean size.", "change_in_the_relaxed_work_percent": {"r2SCAN": 15.1, "PBEsol": 16.4, "RPBE": 23.0, "r2SCAN+rVV10": 13.3}, "change_in_the_rigid_work_eV_per_guest": {"r2SCAN": 0.86, "PBEsol": 0.96, "RPBE": 0.99, "r2SCAN+rVV10": 0.89}, "change_in_the_peak_traction_percent": {"r2SCAN": 17.2, "PBEsol": 16.5, "RPBE": 22.0, "r2SCAN+rVV10": 16.2}, "agreement_on_the_traction's_change": "The methods agree on the sign. They span 5.8 percentage points, or 32% of their mean size.", "relaxed_work_of_separation_J_per_m2": {"with_guests": {"r2SCAN": 4.01, "PBEsol": 4.24, "RPBE": 3.06, "r2SCAN+rVV10": 4.61}, "clean": {"r2SCAN": 3.48, "PBEsol": 3.64, "RPBE": 2.49, "r2SCAN+rVV10": 4.07}}, "peak_traction_GPa": {"with_guests": {"r2SCAN": 27.6, "PBEsol": 29.0, "RPBE": 22.2, "r2SCAN+rVV10": 29.3}, "clean": {"r2SCAN": 23.5, "PBEsol": 24.9, "RPBE": 18.2, "r2SCAN+rVV10": 25.2}}, "cut": {"bonds_broken_in_the_cell": "16 Cu–Cu of 2.53 Å", "outermost_atoms": "4 Cu on both faces", "gap_between_its_atomic_planes_ang": 1.79}, "perfect_crystal_r2SCAN": {"space_group": "Fm-3m (225)", "conventional_cell_to_which_the_indices_refer": {"a_ang": 3.573}, "atoms": [{"element": "Cu", "neighbours_ang": "12 Cu at 2.527", "bader_charge_e": 0.0}]}, "guest_in_the_crystal_r2SCAN": {"distance_from_the_cut's_middle_ang": 0.92, "neighbours_ang": "4 Cu at 2.527, 8 Cu at 2.571", "bader_charge_e": -0.42, "expansion_along_the_normal_ang": 0.14, "starts_on_the_coarser_mesh": [{"start": "one of the search's", "ended": "as the one given"}], "structure": {"cell_ang": [[5.053, 0.0, 0.0], [0.0, 5.053, 0.0], [0.0, 0.0, 14.429]], "atoms_ang": ["Cu 1.271 1.271 0.936", "Cu 2.527 2.527 2.737", "Cu 3.791 3.791 4.523", "Cu 5.053 5.053 6.313", "Cu 6.316 6.316 8.103", "Cu 7.580 7.580 9.888", "Cu 8.836 8.836 11.689", "Cu 1.271 3.782 0.936", "Cu 2.527 5.053 2.731", "Cu 3.791 6.316 4.523", "Cu 5.053 7.580 6.313", "Cu 6.316 8.844 8.103", "Cu 7.580 10.107 9.894", "Cu 8.836 11.378 11.689", "Cu 10.107 12.634 13.527", "Cu 3.782 1.271 0.936", "Cu 5.053 2.527 2.731", "Cu 6.316 3.791 4.523", "Cu 7.580 5.053 6.313", "Cu 8.844 6.316 8.103", "Cu 10.107 7.580 9.894", "Cu 11.378 8.836 11.689", "Cu 12.634 10.107 13.527", "Cu 3.782 3.782 0.936", "Cu 5.053 5.053 2.731", "Cu 6.316 6.316 4.523", "Cu 7.580 7.580 6.313", "Cu 8.844 8.844 8.103", "Cu 10.107 10.107 9.894", "Cu 11.378 11.378 11.689", "Cu 12.634 12.634 13.527", "Os 10.107 10.107 13.527"]}}, "guest_on_a_face_r2SCAN": {"face": "upper", "height_over_the_host's_outermost_atom_ang": 0.0, "neighbours_ang": "4 Cu at 2.527, 4 Cu at 2.547", "bader_charge_e": -0.34, "moment_muB": 1.24, "work_function_eV": {"upper_face": 4.94, "lower_face": 4.56}, "moment_muB_per_cell": 1.31, "starts_on_the_coarser_mesh": [{"start": "one of the search's", "energy_eV": 0.08, "face": "upper", "height_over_the_host's_outermost_atom_ang": -0.01, "neighbours_ang": "8 Cu at 2.529"}, {"start": "a trial of moments", "ended": "as the one given"}], "structure": {"cell_ang": [[5.053, 0.0, 0.0], [0.0, 5.053, 0.0], [0.0, 0.0, 25.0]], "atoms_ang": ["Cu 1.263 1.263 6.297", "Cu 2.527 2.527 8.027", "Cu 3.790 3.791 9.823", "Cu 5.053 5.054 11.610", "Cu 6.317 6.317 13.397", "Cu 7.580 7.580 15.181", "Cu 8.836 8.836 16.978", "Cu 1.263 3.791 6.296", "Cu 2.527 5.054 8.029", "Cu 3.790 6.317 9.823", "Cu 5.053 7.580 11.610", "Cu 6.317 8.844 13.397", "Cu 7.580 10.107 15.185", "Cu 8.836 11.378 16.980", "Cu 10.113 12.629 18.743", "Cu 3.791 1.263 6.296", "Cu 5.053 2.527 8.029", "Cu 6.316 3.791 9.823", "Cu 7.580 5.054 11.610", "Cu 8.843 6.317 13.397", "Cu 10.107 7.580 15.185", "Cu 11.377 8.836 16.980", "Cu 12.628 10.113 18.743", "Cu 3.791 3.791 6.296", "Cu 5.053 5.054 8.026", "Cu 6.316 6.317 9.822", "Cu 7.580 7.580 11.610", "Cu 8.843 8.844 13.397", "Cu 10.107 10.107 15.179", "Cu 11.377 11.377 16.981", "Cu 12.640 12.641 18.782", "Os 10.101 10.102 18.785"]}}, "clean_slab_r2SCAN": {"work_function_eV": 4.56, "largest_move_from_the_crystal's_sites_ang": 0.03}, "rigid_opening_with_guests_r2SCAN": {"columns": ["opening_ang", "energy_J_per_m2", "traction_GPa", "largest_moment_muB"], "rows": ["0 | 0.0 | 0.73 | –", "0.25 | 0.309 | 20.8 | –", "0.45 | 0.796 | 26.8 | –", "0.57 | 1.124 | 27.6 | –", "0.65 | 1.345 | 27.3 | –", "0.9 | 1.998 | 24.3 | –", "1.4 | 2.971 | 14.5 | 0.97", "2.2 | 3.695 | 5.14 | 1.23", "apart | 4.051 | – | 1.29"]}, "rigid_opening_clean_r2SCAN": {"columns": ["opening_ang", "energy_J_per_m2", "traction_GPa"], "rows": ["0 | 0.0 | 0.1", "0.25 | 0.249 | 17.7", "0.45 | 0.664 | 22.7", "0.58 | 0.967 | 23.5", "0.65 | 1.13 | 23.3", "0.9 | 1.684 | 20.7", "1.4 | 2.515 | 12.8", "2.2 | 3.167 | 4.8", "apart | 3.513 | –"]}, "notes_on_the_results": {"doubts": ["From either of two starts, a single point for PBEsol's value kept under half the moments of the state that it repeats, so it may be another magnetic state's."]}, "run_times": ["r²SCAN relaxation of the crystal, in VASP (1 atoms): 227 s on 16 vCPUs (AMD EPYC).", "a search of cuts and their faces on the learned potential PET-MAD (8 atoms): 60 s on 16 vCPUs (AMD EPYC).", "r²SCAN relaxation of a slab, in VASP (8 atoms): 139 s on 16 vCPUs (AMD EPYC).", "r²SCAN relaxation of a slab, from a shake, in VASP (8 atoms): 301 s on 16 vCPUs (AMD EPYC).", "a search of faces in a wider cell on the learned potential PET-MAD (32 atoms): 388 s on 16 vCPUs (AMD EPYC).", "r²SCAN relaxation of a slab, in VASP, 3 runs (32 atoms): 663 to 1,759 s each on 32 vCPUs (AMD EPYC, Intel Xeon).", "r²SCAN relaxation of a slab, from a shake, in VASP (32 atoms): 2,096 s on 32 vCPUs (AMD EPYC).", "a search of a guest's sites on the learned potential PET-MAD (32 atoms): 90 s on 16 vCPUs (Intel Xeon).", "r²SCAN single point of the closed cell, in VASP, 3 runs (32 atoms): 567 to 689 s each on 32 vCPUs (AMD EPYC, Intel Xeon).", "r²SCAN single point of a slab, in VASP, 4 runs (32 atoms): 613 to 4,258 s each on 32 vCPUs (AMD EPYC, Intel Xeon).", "r²SCAN single point of a partly opened cut, in VASP, 14 runs (32 atoms): 439 to 3,947 s each on 32 vCPUs (AMD EPYC, Intel Xeon).", "PBEsol relaxation of the crystal, in VASP (1 atoms): 38 s on 16 vCPUs (AMD EPYC).", "PBEsol single point of the closed cell, in VASP, 2 runs (32 atoms): 482 to 688 s each on 32 vCPUs (AMD EPYC).", "PBEsol single point of a slab, in VASP, 6 runs (32 atoms): 492 to 4,306 s each on 32 vCPUs (AMD EPYC, Intel Xeon).", "PBEsol single point of a partly opened cut, in VASP, 2 runs (32 atoms): 340 to 432 s each on 32 vCPUs (AMD EPYC).", "RPBE relaxation of the crystal, in VASP (1 atoms): 43 s on 16 vCPUs (AMD EPYC).", "RPBE single point of the closed cell, in VASP, 2 runs (32 atoms): 410 to 935 s each on 32 vCPUs (AMD EPYC).", "RPBE single point of a slab, in VASP, 6 runs (32 atoms): 596 to 13,474 s each on 32 vCPUs (AMD EPYC, Intel Xeon).", "RPBE single point of a partly opened cut, in VASP, 2 runs (32 atoms): 307 to 655 s each on 32 vCPUs (AMD EPYC, Intel Xeon).", "r²SCAN+rVV10 single point of the closed cell, in VASP, 2 runs (32 atoms): 546 to 829 s each on 32 vCPUs (AMD EPYC).", "r²SCAN+rVV10 single point of a slab, in VASP, 4 runs (32 atoms): 971 to 7,284 s each on 32 vCPUs (AMD EPYC, Intel Xeon).", "r²SCAN+rVV10 single point of a partly opened cut, in VASP, 2 runs (32 atoms): 693 to 972 s each on 32 vCPUs (AMD EPYC).", "r²SCAN relaxation of the crystal with its guest, in VASP (32 atoms): 446 s on 32 vCPUs (AMD EPYC).", "r²SCAN trial of moments, in VASP (32 atoms): 1,249 s on 32 vCPUs (AMD EPYC)."]}